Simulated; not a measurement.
{"property": "migration barrier, by several methods", "host": "GaSb", "host_structure": "zinc-blende", "defect": "interstitial Si", "charge": 0, "unpaired_electrons": 0, "definition": "The highest point of the lowest path that was found on which the guest can travel without end in at least one direction, counted from the defect's lowest form (a form is a relaxed local minimum), at a fixed charge and spin. As for diffusion in equilibrium, the path needn't pass through that form, though a guest that starts there has to get out of it first. The guest may take a host atom's site while that atom stays beside it (within 3.3 Å for the lowest form, unless the path has a lower one, and about 4.7 Å on the way, or 0.3 Å more in the larger cell). It leaves out the energy to form the defect, and any trapping at others. That path is r²SCAN's, for travel in all three dimensions, to within about 0.05 eV. A rough first look in r²SCAN tried the charges +4, +2 and 0, and set aside +4, for which it had no lowest form that held its carriers. This one was taken as the lowest of the rest over part of the gap. It needn't be the stable one at a given Fermi level.", "in_every_method": "The structures are r²SCAN's, in fixed supercells on the host's r²SCAN lattice, and the other methods' values are at those. A method shares the doubts of those that it builds on. There is no zero-point, thermal or spin–orbit term, and the two functionals have no added dispersion term. The values are for supercells with no spin polarisation, and a state with opposite moments on two parts of the defect can be lower.", "check_against_measurements": "The measured barriers were of guests and vacancies, mostly in silicon, all under 2.1 eV, and none of a halogen. RPA+ and CCSD(T) came no nearer than r²SCAN. The search can miss a lower form or path, which no later method would mend, and a measured barrier can include trapping or be along a harder direction.", "methods": [{"method": "r²SCAN", "program": "dft", "how": "Plane-wave PAW DFT, on the host's r²SCAN lattice, with the supercell fixed and all atoms free. Forms were relaxed from many starts and joined by climbing-image elastic bands, in r²SCAN at 420 eV, in 64 sites with 2×2×2 k-points. The search then went on from its low forms and hops in 128 sites with one mean-value k-point. In all it took 159 relaxations and 111 bands in r²SCAN. r²SCAN's barrier is from single points on the deciding structures, at 520 eV with 2×2×2 k-points. Those runs were made earlier, and aren't among the times below.", "known_error": "It missed 20 measured barriers in covalent semiconductors by 0.11 eV on average (at worst 0.75 too low).", "barrier_eV": 0.4}, {"method": "HSE06", "program": "dft", "how": "r²SCAN's value, plus the change from r²SCAN to HSE06 in self-consistent single points, in 64 sites at 520 eV with 2×2×2 k-points.", "known_error": "It missed 20 measured barriers in covalent semiconductors by 0.14 eV on average (at worst 0.76 too low).", "barrier_eV": 0.47}, {"method": "RPA+ on r²SCAN's orbitals", "program": "dft", "how": "r²SCAN's value, plus the change from r²SCAN to exact exchange with random-phase correlation and a local short-range correction, evaluated once on r²SCAN's orbitals. That is for the whole cell of 64 sites at 500 eV, without the cores' correlation, at the one k-point (½, ½, 0).", "known_error": "It missed 19 measured barriers in covalent semiconductors by 0.11 eV on average (at worst 0.78 too low). Another k-point moved its change by up to 0.24 eV in a test with a small gap, and by 0.03 or less in four others.", "barrier_eV": 0.45, "each_run_with_its_scf": ["50.6 minutes on 32 vCPUs, with 29 GiB", "51.9 minutes on 32 vCPUs, with 29 GiB"]}, {"method": "RPA+ on HSE06's orbitals", "program": "dft", "how": "HSE06's value, plus the change from HSE06 to exact exchange with random-phase correlation and a local short-range correction, evaluated once on HSE06's orbitals. That is for the whole cell of 64 sites at 500 eV, without the cores' correlation, at the one k-point (½, ½, 0).", "known_error": "It missed 20 measured barriers in covalent semiconductors by 0.11 eV on average (at worst 0.77 too low). Other k-points moved its change by up to 0.05 eV in five hops in Si and Ge.", "barrier_eV": 0.44, "each_run_with_its_scf": ["118.1 minutes on 32 vCPUs, with 37 GiB", "61.6 minutes on 32 vCPUs, with 37 GiB"]}, {"method": "CCSD(T) embedded in RPA+", "program": "dft", "how": "The value in RPA+ on HSE06's orbitals, plus the change when coupled cluster with singles, doubles and perturbative triples replaces it for a region around the defect, in the same cell and at the same k-point. It keeps about 8 to 11 virtual natural orbitals for each occupied one, with an MP2 correction for more. The rest of the crystal stays in RPA+.", "known_error": "It missed 20 measured barriers in covalent semiconductors by 0.11 eV on average (at worst 0.73 too low). A larger region or more virtual orbitals moved it by up to 0.03 eV in five simple closed-shell hops.", "why_null": "It wasn't run, since a region of whole shells, with all the nearest neighbours of the atoms that change, would have over about 48 occupied orbitals, the limit that was set for these machines' memory.", "barrier_eV": null}], "structures": {"about": "r²SCAN's places in the smaller cell, in Å, of the atoms near the change, at the minimum and then at the saddle, where like atoms are paired by nearness. The saddle needn't lie beside the minimum, so the arrows needn't show a single hop, and an atom's periodic image may be nearer to the guest than the place that is shown.", "unit_cell_ang": [[6.132, 0.0, 0.0], [0.0, 6.132, 0.0], [0.0, 0.0, 6.132]], "supercell_ang": [[0.0, 0.0, 12.265], [12.265, 0.0, 0.0], [0.0, 12.265, 0.0]], "atoms": ["Si 0.00 0.00 0.00 → -1.48 -0.19 -0.08", "Ga 0.39 -2.78 -0.51 → 1.79 -1.75 -1.74", "Sb 2.46 -0.67 -0.80 → 0.86 0.49 -0.76", "Ga -1.37 -1.58 1.33 → -1.54 -1.83 1.56", "Ga -1.31 1.30 -1.60 → -1.73 1.54 -1.81", "Ga 1.50 1.40 1.38 → 1.79 1.47 1.47", "Sb 3.33 -3.32 -0.01 → 3.21 -3.23 -0.12", "Sb 0.15 -3.13 -3.22 → 0.10 -3.18 -3.20", "Sb 3.28 0.02 -3.40 → 3.25 -0.15 -3.29", "Ga 1.53 -4.75 1.42 → 1.66 -4.76 1.38", "Ga -1.48 -4.73 -1.83 → -1.44 -4.72 -1.67"]}, "run_times": ["r²SCAN single point, in the DFT code, 2 runs (65 atoms): 31 to 35 s each on 16 vCPUs (AMD EPYC).", "HSE06 single point, in the DFT code, 2 runs (65 atoms): 279 to 285 s each on 16 vCPUs (AMD EPYC).", "RPA+ single point on r²SCAN's orbitals, in the DFT code, 2 runs (65 atoms): 3,039 to 3,113 s each on 32 vCPUs (AMD EPYC, Intel Xeon).", "RPA+ single point on HSE06's orbitals, in the DFT code, 2 runs (65 atoms): 3,696 to 7,086 s each on 32 vCPUs (Intel Xeon)."]}